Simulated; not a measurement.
{"formula": "BaIrP", "space_group": "Cmce", "property": "Bader charges", "method": {"name": "r²SCAN, with Bader's analysis of the density", "program": "our DFT code", "known_error": "In our tests on over 100 crystals, our DFT code's and VASP's mean charges of an element differed by 0.01 e in the median, and by about 0.3 e at most, in perchlorates, where our DFT code's match a calculation with all the electrons."}, "notes": ["A Bader charge is not an oxidation state: in a salt it's usually smaller, and in an alloy it also counts how the atoms share the space.", "Our own script averages the atoms' charges, and gives any maximum of the density on a bond between two like atoms of a non-metal or metalloid to those atoms.", "Electrons between the atoms, as in an electride, count as an atom's unless the density has a maximum there.", "The values leave out spin–orbit coupling."], "values": {"mean_charges_e": {"Ba": 1.3, "Ir": -0.83, "P": -0.47}, "mean_basin_volumes_Å3": {"Ba": 27.2, "Ir": 25.9, "P": 21.2}}, "structure": {"cell": {"a": 10.009, "b": 7.709, "c": 7.709}, "sites": [["Ba", "8d", 0.1815, 0, 0], ["Ir", "8f", 0, 0.1238, 0.3764], ["P", "8f", 0, 0.171, 0.6715]], "relaxed_in": "r²SCAN", "starting_structure": "a guess, made by putting other elements into another crystal's structure, and relaxing or resizing it with learned potentials"}, "ground_state": {"method": "r²SCAN", "program": "our DFT code", "energy_above_hull_meV_per_atom": 0, "magnetic_order": "none"}, "run_times": {"this_property": ["Our DFT code, r²SCAN single point with Bader charges (12 atoms, 300 k-points): 17 s on 16 vCPUs (AMD EPYC)."]}}